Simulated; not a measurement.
{"property": "wetting of a surface by a metal: the energies of its first pseudomorphic layers", "metal": "Ti", "substrate": "Rh(110)", "series": ["Whole layers on Rh(110), by the metal", "Whole layers of Ti, by the substrate"], "slab": "The slab was cut from the bulk crystal, and its lowest 3 atoms are held. Its cell has 11 atoms.", "method": "Plane-wave PAW DFT, with a dipole correction, a 18×13 k-mesh shifted off Γ and 0.15 eV of Gaussian smearing, from which the energies are extrapolated to none. r²SCAN+rVV10 (cutoff 450 eV) chose the structures. PBEsol (420 eV), rev-vdW-DF2 (420 eV) and RPBE (420 eV) relaxed those again wherever they give a value, with no wider search. Each of these has its own lattice constant. In the DFT code each final energy had a search for lower electronic states with collinear spins, which doesn't try every magnetic order. There is no spin–orbit, zero-point or thermal term, and no vibrations were calculated. The free atom is in each method's lowest state, which needn't be the real atom's.", "search": "Each layer has one atom in the face's smallest cell. It was relaxed from each deep hollow of the best stack so far. The stacks of two and three were also built whole on the clean slab, with each layer in either of its two deepest places, and relaxed. Each method then relaxed the best again from a shifted start with no symmetry, while the other places may be saddles. The buried layer began as the first, with its atom and the substrate's top one swapped. The face's smallest cell allows nothing with a longer period, such as a slightly denser or looser layer, a dislocation, a ripple, or an alloy or antiferromagnetic order within a layer, any of which could lie lower. The clean face is unreconstructed too, which favours wetting where the real one reconstructs.", "definitions": "A layer's energy is the best stack's with it less the best without it, for each atom, over the unstrained bulk metal. If the first is negative, a whole layer is lower than large islands on this bare surface, so the metal wets it in equilibrium. If it's positive, this pseudomorphic layer alone doesn't wet.", "known_errors": "This method missed our own mark against measurements. In r²SCAN+rVV10 the first layer's sign gave the observed growth in 29 of 35 pairs, and wrongly said 'wets' in 1 and 'does not wet' in 5, while guessing that metals alone are wetted gets 29. Most of the latter misses are cobalt's. Real growth needn't be in equilibrium, and no nitride or carbide was among those pairs. On twelve of their own faces, metals' layers, which should be zero, were within 0.04 eV of it (about 1% of their cohesive energies). The smallest cell can hold a layer that isn't stable. ", "doubts": ["Some of these results are doubtful; see the notes after them."], "layers'_energies_over_the_bulk_metal_eV": {"layer 1": {"r²SCAN+rVV10": -1.59, "PBEsol": -1.55, "rev-vdW-DF2": -1.52, "RPBE": -1.35}, "layer 2": {"r²SCAN+rVV10": 0.46, "PBEsol": 0.41, "rev-vdW-DF2": 0.4, "RPBE": 0.47}, "layer 3": {"r²SCAN+rVV10": 0.0, "PBEsol": -0.05, "rev-vdW-DF2": -0.06, "RPBE": -0.02}}, "agreement_on_the_sign": {"layer 1": "all 4 methods agree", "layer 2": "all 4 methods agree", "layer 3": "too close to tell, as a value is within 0.04 eV of zero"}, "first_layer's_change_of_the_surface_energy_J_per_m2": {"r²SCAN+rVV10": -2.51, "PBEsol": -2.45, "rev-vdW-DF2": -2.37, "RPBE": -2.06}, "first_layer's_binding_against_free_atoms_eV": {"r²SCAN+rVV10": 6.46, "PBEsol": 7.37, "rev-vdW-DF2": 6.9, "RPBE": 6.16}, "first_layer_buried_under_the_substrate's_top_layer_over_lying_on_it_eV": {"r²SCAN+rVV10": -0.48, "PBEsol": -0.42, "rev-vdW-DF2": -0.48, "RPBE": -0.55}, "free_atom's_unpaired_electrons": {"r²SCAN+rVV10": 4.0, "PBEsol": 4.0, "rev-vdW-DF2": 3.5, "RPBE": 3.7}, "bulk_metal_cohesive_energy_eV": {"r²SCAN+rVV10": 4.87, "PBEsol": 5.82, "rev-vdW-DF2": 5.38, "RPBE": 4.81}, "in_r²SCAN+rVV10": {"surface_cell_ang": [[2.679, 0.0], [0.0, 3.788]], "bulk_metal": "hcp, with a = 2.928 Å and c = 4.625 Å", "principal_strains_of_the_layers_percent": {"against fcc (110) at the same volume per atom": [-7.5, -7.5]}, "clean_slab": {"work_function_eV": 4.58}, "with 1 layer": {"neighbours_beneath_from_the_first_layer_up": ["1 Rh at 2.46 Å and 4 Rh at 2.52 Å, and straight above Rh at a depth of 2.46 Å"], "bader_charges_from_the_first_layer_up_e": [1.16], "Hirshfeld_moments_from_the_first_layer_up_muB": [-0.01], "top_layer's_d_band_centre_within_-10_to_8_eV_of_the_Fermi_level_eV": 0.74, "work_function_eV": 3.23, "atoms_ang": ["Rh 0.000 0.000 2.000", "Rh 1.339 1.894 3.339", "Rh 0.000 0.000 4.679", "Rh 1.339 1.894 6.032", "Rh 0.000 0.000 7.334", "Rh 1.339 1.894 8.680", "Rh 0.000 0.000 10.021", "Rh 1.339 1.894 11.344", "Rh 0.000 0.000 12.706", "Rh 1.339 1.894 14.090", "Rh 0.000 0.000 15.554", "Ti 1.339 1.894 16.546"]}, "with 2 layers": {"neighbours_beneath_from_the_first_layer_up": ["4 Rh at 2.61 Å and 1 Rh at 2.62 Å, and straight above Rh at a depth of 2.62 Å", "4 Ti at 2.87 Å and 1 Rh at 2.88 Å, and straight above Rh at a depth of 2.88 Å"], "bader_charges_from_the_first_layer_up_e": [0.81, 0.28], "Hirshfeld_moments_from_the_first_layer_up_muB": [0.27, 1.38], "top_layer's_d_band_centre_within_-10_to_8_eV_of_the_Fermi_level_eV": 1.22, "work_function_eV": 3.77, "atoms_ang": ["Rh 0.000 0.000 2.000", "Rh 1.339 1.894 3.339", "Rh 0.000 0.000 4.679", "Rh 1.339 1.894 6.032", "Rh 0.000 0.000 7.332", "Rh 1.339 1.894 8.689", "Rh 0.000 0.000 10.019", "Rh 1.340 1.894 11.340", "Rh 0.000 0.000 12.721", "Rh 1.340 1.894 14.056", "Rh 0.000 0.000 15.486", "Ti 1.339 1.894 16.677", "Ti 2.679 3.788 18.368"]}, "with 3 layers": {"neighbours_beneath_from_the_first_layer_up": ["4 Rh at 2.61 Å and 1 Rh at 2.63 Å, and straight above Rh at a depth of 2.63 Å", "2 Ti at 2.86 Å, 2 Ti at 2.87 Å and 1 Rh at 2.87 Å, and straight above Rh at a depth of 2.87 Å", "4 Ti at 2.73 Å and 1 Ti at 3.12 Å, and straight above Ti at a depth of 3.12 Å"], "bader_charges_from_the_first_layer_up_e": [1.05, 0.1, -0.03], "Hirshfeld_moments_from_the_first_layer_up_muB": [0.51, 0.49, -0.55], "top_layer's_d_band_centre_within_-10_to_8_eV_of_the_Fermi_level_eV": 1.24, "work_function_eV": 3.4, "atoms_ang": ["Rh 0.000 0.000 2.000", "Rh 1.339 1.894 3.339", "Rh 0.000 0.000 4.679", "Rh 1.340 1.894 6.032", "Rh 0.000 0.000 7.333", "Rh 1.340 1.894 8.688", "Rh 0.001 0.000 10.018", "Rh 1.340 1.894 11.342", "Rh 0.001 0.000 12.718", "Rh 1.341 1.894 14.058", "Rh 0.001 0.000 15.497", "Ti 1.342 1.894 16.687", "Ti 2.683 3.788 18.370", "Ti 4.022 5.682 19.811"]}, "with the buried layer": {"top_atoms_ang": ["Rh 0.000 0.000 12.726", "Rh 1.339 1.894 14.069", "Ti 0.000 0.000 15.443", "Rh 1.339 1.894 16.722"]}}, "notes_on_the_results": {"doubts": ["The clean slab is magnetic in r²SCAN+rVV10, which may be an artefact, and the energies there include whatever of that magnetism the metal quenches."]}, "run_times": ["r²SCAN+rVV10 relaxation of a bulk metal in the DFT code, 2 runs (1 to 2 atoms): 9 to 12 s each on 8 vCPUs (AMD EPYC).", "r²SCAN+rVV10 relaxation of a clean slab (11 atoms): 296 s on 16 vCPUs (AMD EPYC).", "r²SCAN+rVV10 relaxation of whole layers, with the search for lower states, in the DFT code, 16 runs (12 to 14 atoms): 250 to 2,375 s each on 8 vCPUs (AMD EPYC, AMD EPYC 9755, Intel Xeon).", "r²SCAN+rVV10 relaxation of whole layers from a shifted start, with no symmetry, in the DFT code, 4 runs (12 to 14 atoms): 160 to 355 s each on 8 vCPUs (AMD EPYC).", "PBEsol relaxation of a bulk metal in the DFT code, 2 runs (1 to 2 atoms): 8 to 9 s each on 8 vCPUs (AMD EPYC).", "PBEsol relaxation of a clean slab (11 atoms): 32 s on 16 vCPUs (AMD EPYC).", "PBEsol relaxation of whole layers, with the search for lower states, in the DFT code, 4 runs (12 to 14 atoms): 99 to 292 s each on 8 vCPUs (AMD EPYC).", "PBEsol relaxation of whole layers from a shifted start, with no symmetry, in the DFT code, 4 runs (12 to 14 atoms): 64 to 172 s each on 8 vCPUs (AMD EPYC).", "rev-vdW-DF2 relaxation of a bulk metal in the DFT code, 2 runs (1 to 2 atoms): 8 to 9 s each on 8 vCPUs (AMD EPYC).", "rev-vdW-DF2 relaxation of a clean slab (11 atoms): 38 s on 16 vCPUs (AMD EPYC).", "rev-vdW-DF2 relaxation of whole layers, with the search for lower states, in the DFT code, 4 runs (12 to 14 atoms): 89 to 267 s each on 8 vCPUs (AMD EPYC).", "rev-vdW-DF2 relaxation of whole layers from a shifted start, with no symmetry, in the DFT code, 4 runs (12 to 14 atoms): 66 to 115 s each on 8 vCPUs (AMD EPYC).", "RPBE relaxation of a bulk metal in the DFT code, 2 runs (1 to 2 atoms): 8 to 9 s each on 8 vCPUs (AMD EPYC).", "RPBE relaxation of a clean slab (11 atoms): 40 s on 16 vCPUs (AMD EPYC).", "RPBE relaxation of whole layers, with the search for lower states, in the DFT code, 4 runs (12 to 14 atoms): 108 to 387 s each on 8 vCPUs (AMD EPYC).", "RPBE relaxation of whole layers from a shifted start, with no symmetry, in the DFT code, 4 runs (12 to 14 atoms): 58 to 288 s each on 8 vCPUs (AMD EPYC).", "r²SCAN+rVV10 single point of a clean slab, with the search for lower states, in the DFT code (11 atoms): 188 s on 16 vCPUs (AMD EPYC).", "r²SCAN+rVV10 states of a free atom in the DFT code (1 atoms): 146 s on 8 vCPUs (AMD EPYC).", "PBEsol single point of a clean slab, with the search for lower states, in the DFT code (11 atoms): 56 s on 16 vCPUs (AMD EPYC).", "PBEsol states of a free atom in the DFT code (1 atoms): 24 s on 8 vCPUs (AMD EPYC).", "rev-vdW-DF2 single point of a clean slab, with the search for lower states, in the DFT code (11 atoms): 64 s on 16 vCPUs (AMD EPYC).", "rev-vdW-DF2 states of a free atom in the DFT code (1 atoms): 72 s on 8 vCPUs (AMD EPYC).", "RPBE single point of a clean slab, with the search for lower states, in the DFT code (11 atoms): 69 s on 16 vCPUs (AMD EPYC).", "RPBE states of a free atom in the DFT code (1 atoms): 65 s on 8 vCPUs (AMD EPYC)."]}